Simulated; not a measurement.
{"subject": "Diffusion of S in place of Al, with one Al vacancy, along the Σ3 (112)[1-10] symmetric tilt boundary of RuAl (CsCl type)", "series": ["Vacancies, alone or with a guest, diffusing along the Σ3 (112)[1-10] symmetric tilt boundary of RuAl (CsCl type), in which the moving element changes", "Diffusion of S in place of Al, with one Al vacancy, along grain boundaries of RuAl (CsCl type), in which the boundary changes"], "method": "Plane-wave PAW r²SCAN, at a cutoff of 450 eV, with no spin–orbit coupling, zero-point energy, tunnelling or entropy. The periodic cell has 176 sites and one defect, 9.9 Å from its images. Its size is fixed, as are the atoms at its second boundary, 13.5 Å away. The perfect crystal's cell has 128 sites, and meshes that are about as dense. A learned potential proposed the defect's forms and the hops between them, some of several atoms at once, within about 4.5 Å of the boundary. An optimiser of ours then relaxed on r²SCAN's forces the forms that might be lowest, and the forms and saddles of the lowest routes, aiming at 0.03 eV/Å, on 4 k-points and with a Gaussian smearing of 0.25 eV. Those runs had no spin. It passed by those of the host's hops that the potential, corrected by the case's DFT results, put about 0.3 eV or more under their route's top. Hops in which atoms pass from site to site in a ring round the cell, or that take an antisite about half its width from the rest of the defect, were left out. Each relaxed hop was traced from end to end, in steps that move no atom by more than about 1 Å, so a short one may have no points but its ends and its top. No frequencies were calculated. Each energy is a single point on 24 k-points, with a search for lower electronic states, extrapolated from a smearing of 0.15 eV. There the program solves a few k-points and interpolates to the rest, and the search's trials take a coarser mesh. The other methods are such single points on r²SCAN's deciding structures, on 24 k-points, scaled to their own volume of RuAl: PBEsol (360 eV, lengths × 0.9975) and RPBE (360 eV, lengths × 1.0131). Lengths, charges and moments are r²SCAN's. A route is a chain of hops that carries S on without end, at least partly along the named direction, and its migration barrier is its highest point over that defect's lowest form. A guest and its vacancy or extra atom travel together, within about half the cell's width, so routes on which they part are left out. Of the host's atoms only Al was sent from site to site, so forms and routes with antisites weren't sought, though any that turned up count. They could raise or lower the barrier. Each migration barrier counts from the lowest state in its own cell, so where the boundary binds the mover it can have a higher one than the crystal and still carry more.", "known_errors": "In random cases without a gap, a second search, twice as hard and on another potential, changed the easiest direction's value by 0.03 eV on average (2% of the mean value), and by over 0.1 eV in 4 of 32, and the other direction's by 0.02 eV on average (1% of the mean value), and by over 0.1 eV in 3 of 32. In tests, mostly of metals' grain boundaries, a new search in a cell of about twice the area changed the easiest direction's value by 0.15 eV on average (8% of the mean value), and by over 0.1 eV in 7 of 12, and the other direction's by 0.13 eV on average (6% of the mean value), and by over 0.1 eV in 3 of 11. One ordered boundary or interface at 0 K isn't a real one, which is more disordered and has many routes. ", "lab_check": "Too few measurements could be compared to pass or fail our migration barriers in conducting compounds. The mean error of r²SCAN was 1.56 eV for 3 loosely measured activation energies of guests in films of TiN (205% of their size, with all of ours too high). Such measurements disagree widely, and a film may have open gaps between its grains.", "clean_boundary": {"method": "r²SCAN", "crystal": "CsCl type", "sigma": 3, "disorientation_deg": 60.0, "energy_J_m2": 0.633, "excess_volume_A": 0.14, "work_of_separation_J_m2": 4.86, "roomiest_hole_radius_A": 1.87, "roomiest_hole_radius_in_the_bulk_A": 1.67, "repeat_in_coincidence_cells": 1, "found_by": "A search of 1,492 trials on interatomic potentials, ranked by the learned PET-MAD, varied the grains' slide, the boundary's number of atoms and its repeat, at the crystal's composition. r²SCAN relaxed the lowest candidates, and this is the lowest of those that ended soundly, or the simplest that ties with it."}, "doubts": ["At the boundary a lone Al vacancy's lowest form has antisites in r²SCAN. Those weren't sought systematically beside the guest, so the pair may be only metastable, and its values don't compare with that vacancy's.", "Some of these results are doubtful; see the notes after them."], "in_the_perfect_crystal": [{"defect": "S in place of Al, with one Al vacancy", "searched": {"PET-MAD": {"starts": 20, "forms": 6, "paths": 9}, "r²SCAN": {"forms": 3, "paths": 2}}, "forms": [{"form": "A", "S": {"neighbours_A": {"Ru": [2.32, 2.35, 2.4, 2.41, 2.44, 2.45]}, "next_atom_beyond_those_A": 2.76, "Voronoi_volume_A3": 13.4, "from_the_nearest_Al_site_A": 0.24, "Bader_charge_e": -0.62, "moment_muB": -0.0}, "antisites": ["Ru on Al, 2.6 Å from the empty site"], "element_of_the_empty_site": "Ru", "emptiest_Al_site_before_it_was_emptied": {"neighbours_A": {"Ru": [2.58, 2.58, 2.58, 2.58, 2.58, 2.58, 2.58, 2.58], "Al": [2.98, 2.98, 2.98, 2.98, 2.98, 2.98]}, "next_atom_beyond_those_A": 4.22, "Voronoi_volume_A3": 13.3}, "nearest_atom_to_that_site_now_A": 0.25, "S_to_that_A": 4.45, "host_atoms_well_off_their_sites": 1, "over_the_lowest_form_eV": {"r²SCAN": 0.0}}, {"form": "B", "S": {"neighbours_A": {"Ru": [2.41, 2.41, 2.41, 2.42, 2.49, 2.5, 2.5, 2.5]}, "next_atom_beyond_those_A": 3.1, "Voronoi_volume_A3": 12.2, "from_the_nearest_Al_site_A": 0.06, "Bader_charge_e": -0.6, "moment_muB": -0.0}, "emptiest_Al_site_before_it_was_emptied": {"neighbours_A": {"Ru": [2.58, 2.58, 2.58, 2.58, 2.58, 2.58, 2.58, 2.58], "Al": [2.98, 2.98, 2.98, 2.98, 2.98, 2.98]}, "next_atom_beyond_those_A": 4.22, "Voronoi_volume_A3": 13.3}, "nearest_atom_to_that_site_now_A": 2.48, "S_to_that_A": 2.92, "over_the_lowest_form_eV": {"r²SCAN": 0.61}}, {"form": "C", "S": {"neighbours_A": {"Ru": [2.44, 2.44, 2.46, 2.46, 2.46, 2.47, 2.51, 2.51], "Al": [3.07, 3.07, 3.09, 3.09, 3.13, 3.13]}, "next_atom_beyond_those_A": 4.16, "Voronoi_volume_A3": 12.2, "from_the_nearest_Al_site_A": 0.04, "Bader_charge_e": -0.6, "moment_muB": -0.0}, "emptiest_Al_site_before_it_was_emptied": {"neighbours_A": {"Ru": [2.58, 2.58, 2.58, 2.58, 2.58, 2.58, 2.58, 2.58], "Al": [2.98, 2.98, 2.98, 2.98, 2.98, 2.98]}, "next_atom_beyond_those_A": 4.22, "Voronoi_volume_A3": 13.3}, "nearest_atom_to_that_site_now_A": 2.47, "S_to_that_A": 4.26, "over_the_lowest_form_eV": {"r²SCAN": 1.19}}], "main_hops": [{"hop": 1, "between_forms": ["B", "B"], "atoms_that_move_A": [["S", 2.86]], "S_at_the_top": {"neighbours_A": {"Ru": [2.13, 2.13, 2.13, 2.13]}, "next_atom_beyond_those_A": 3.38, "Voronoi_volume_A3": 15.2, "Bader_charge_e": -0.32, "moment_muB": -0.0}, "top_over_its_two_ends_eV": {"r²SCAN": [0.98, 0.98]}, "top_over_the_lowest_form_eV": {"r²SCAN": 1.59}}, {"hop": 2, "between_forms": ["B", "C"], "atoms_that_move_A": [["Al", 3.01]], "Al_at_the_top": {"neighbours_A": {"Ru": [2.3, 2.3, 2.34, 2.34]}, "next_atom_beyond_those_A": 3.25, "Voronoi_volume_A3": 16.9, "Bader_charge_e": 1.98, "moment_muB": 0.0}, "top_over_its_two_ends_eV": {"r²SCAN": [2.81, 2.23]}, "top_over_the_lowest_form_eV": {"r²SCAN": 3.42}}], "lowest_route_in_any_direction": {"hops_in_a_repeat": 5, "repeat_A": 2.98, "highest_hop": 2, "migration_barrier_eV": {"r²SCAN": 3.42, "PBEsol": 3.2, "RPBE": 2.96}}}], "at_the_boundary": [{"defect": "S in place of Al, with one Al vacancy", "searched": {"PET-MAD": {"starts": 76, "forms": 64, "paths": 152}, "r²SCAN": {"forms": 16, "paths": 9, "further_tops_looked_at": 2}}, "forms": [{"form": "A", "S": {"height_A": 1.53, "neighbours_A": {"Ru": [2.29, 2.3, 2.41, 2.47, 2.53, 2.53]}, "next_atom_beyond_those_A": 2.91, "Voronoi_volume_A3": 13.8, "from_the_nearest_Al_site_A": 0.2, "Bader_charge_e": -0.66, "moment_muB": 0.0}, "antisites": ["Ru on Al, 2.6 Å from the empty site"], "element_of_the_empty_site": "Ru", "emptiest_Al_site_before_it_was_emptied": {"height_A": 0.0, "neighbours_A": {"Ru": [2.56, 2.56, 2.56, 2.6, 2.64, 2.64, 2.64, 2.64], "Al": [2.99, 2.99, 2.99, 2.99, 3.13, 3.13]}, "next_atom_beyond_those_A": 4.16, "Voronoi_volume_A3": 13.8}, "nearest_atom_to_that_site_now_A": 0.12, "S_to_that_A": 4.44, "host_atoms_well_off_their_sites": 1, "over_the_lowest_form_eV": {"r²SCAN": 0.0}}, {"form": "B", "S": {"height_A": 2.5, "neighbours_A": {"Ru": [2.37, 2.4, 2.4, 2.45, 2.46, 2.49, 2.5, 2.61]}, "next_atom_beyond_those_A": 3.03, "Voronoi_volume_A3": 12.3, "from_the_nearest_Al_site_A": 0.11, "Bader_charge_e": -0.59, "moment_muB": 0.0}, "emptiest_Al_site_before_it_was_emptied": {"height_A": 1.36, "neighbours_A": {"Ru": [2.53, 2.54, 2.54, 2.57, 2.61, 2.68, 2.68], "Al": [2.72, 2.93, 2.94, 2.94, 2.99, 2.99]}, "next_atom_beyond_those_A": 3.66, "Voronoi_volume_A3": 13.7}, "nearest_atom_to_that_site_now_A": 2.43, "S_to_that_A": 2.85, "over_the_lowest_form_eV": {"r²SCAN": 1.52}}, {"form": "C", "S": {"height_A": 1.51, "neighbours_A": {"Ru": [2.28, 2.28, 2.33, 2.44, 2.46]}, "next_atom_beyond_those_A": 2.74, "Voronoi_volume_A3": 13.2, "from_the_nearest_Al_site_A": 0.32, "Bader_charge_e": -0.62, "moment_muB": 0.0}, "emptiest_Al_site_before_it_was_emptied": {"height_A": 2.52, "neighbours_A": {"Ru": [2.57, 2.57, 2.57, 2.58, 2.59, 2.61, 2.61, 2.63], "Al": [2.94, 2.94, 2.94, 3.02, 3.02, 3.13]}, "next_atom_beyond_those_A": 4.16, "Voronoi_volume_A3": 13.4}, "nearest_atom_to_that_site_now_A": 2.46, "S_to_that_A": 2.65, "over_the_lowest_form_eV": {"r²SCAN": 1.7}}, {"form": "D", "S": {"height_A": 1.48, "neighbours_A": {"Ru": [2.32, 2.37, 2.39, 2.4, 2.56, 2.64, 2.67], "Al": [2.83]}, "next_atom_beyond_those_A": 2.95, "Voronoi_volume_A3": 12.8, "from_the_nearest_Al_site_A": 0.14, "Bader_charge_e": -0.66, "moment_muB": 0.0}, "emptiest_Al_site_before_it_was_emptied": {"height_A": 1.36, "neighbours_A": {"Ru": [2.53, 2.54, 2.54, 2.57, 2.61, 2.68, 2.68], "Al": [2.72, 2.93, 2.94, 2.94, 2.99, 2.99]}, "next_atom_beyond_those_A": 3.66, "Voronoi_volume_A3": 13.7}, "nearest_atom_to_that_site_now_A": 2.4, "S_to_that_A": 4.24, "over_the_lowest_form_eV": {"r²SCAN": 1.72}}, {"form": "E", "S": {"height_A": 3.78, "neighbours_A": {"Ru": [2.37, 2.43, 2.43, 2.44, 2.46, 2.47, 2.5, 2.65]}, "next_atom_beyond_those_A": 3.01, "Voronoi_volume_A3": 12.3, "from_the_nearest_Al_site_A": 0.11, "Bader_charge_e": -0.61, "moment_muB": -0.0}, "emptiest_Al_site_before_it_was_emptied": {"height_A": 2.52, "neighbours_A": {"Ru": [2.57, 2.57, 2.57, 2.58, 2.59, 2.61, 2.61, 2.63], "Al": [2.94, 2.94, 2.94, 3.02, 3.02, 3.13]}, "next_atom_beyond_those_A": 4.16, "Voronoi_volume_A3": 13.4}, "nearest_atom_to_that_site_now_A": 2.43, "S_to_that_A": 2.94, "over_the_lowest_form_eV": {"r²SCAN": 2.1}}, {"form": "F", "S": {"height_A": 2.59, "neighbours_A": {"Ru": [2.35, 2.38, 2.42, 2.46, 2.46, 2.49, 2.5, 2.63]}, "next_atom_beyond_those_A": 3.04, "Voronoi_volume_A3": 12.3, "from_the_nearest_Al_site_A": 0.1, "Bader_charge_e": -0.59, "moment_muB": -0.0}, "emptiest_Al_site_before_it_was_emptied": {"height_A": 3.75, "neighbours_A": {"Ru": [2.57, 2.58, 2.58, 2.58, 2.59, 2.6, 2.6, 2.65], "Al": [2.93, 2.95, 2.95, 2.97, 3.02, 3.02]}, "next_atom_beyond_those_A": 4.18, "Voronoi_volume_A3": 13.3}, "nearest_atom_to_that_site_now_A": 2.43, "S_to_that_A": 2.93, "over_the_lowest_form_eV": {"r²SCAN": 2.13}}, {"form": "G", "S": {"height_A": 3.9, "neighbours_A": {"Ru": [2.33, 2.4, 2.41, 2.41, 2.49, 2.5, 2.56]}, "next_atom_beyond_those_A": 2.82, "Voronoi_volume_A3": 12.3, "from_the_nearest_Al_site_A": 0.16, "Bader_charge_e": -0.6, "moment_muB": 0.0}, "emptiest_Al_site_before_it_was_emptied": {"height_A": 0.0, "neighbours_A": {"Ru": [2.56, 2.56, 2.56, 2.6, 2.64, 2.64, 2.64, 2.64], "Al": [2.99, 2.99, 2.99, 2.99, 3.13, 3.13]}, "next_atom_beyond_those_A": 4.16, "Voronoi_volume_A3": 13.8}, "nearest_atom_to_that_site_now_A": 2.44, "S_to_that_A": 4.43, "over_the_lowest_form_eV": {"r²SCAN": 2.28}}], "main_hops": [{"hop": 1, "between_forms": ["B", "C"], "atoms_that_move_A": [["S", 2.57]], "S_at_the_top": {"height_A": 1.99, "neighbours_A": {"Ru": [2.15, 2.16, 2.16, 2.17]}, "next_atom_beyond_those_A": 3.24, "Voronoi_volume_A3": 15.1, "Bader_charge_e": -0.39, "moment_muB": 0.01}, "top_over_its_two_ends_eV": {"r²SCAN": [0.85, 0.68]}, "top_over_the_lowest_form_eV": {"r²SCAN": 2.37}}, {"hop": 2, "between_forms": ["F", "E"], "atoms_that_move_A": [["S", 2.86]], "S_at_the_top": {"height_A": 2.97, "neighbours_A": {"Ru": [2.15, 2.15, 2.15, 2.17]}, "next_atom_beyond_those_A": 3.22, "Voronoi_volume_A3": 15.1, "Bader_charge_e": -0.38, "moment_muB": 0.0}, "top_over_its_two_ends_eV": {"r²SCAN": [0.89, 0.92]}, "top_over_the_lowest_form_eV": {"r²SCAN": 3.02}}, {"hop": 3, "between_forms": ["C", "D"], "atoms_that_move_A": [["Al", 2.94]], "Al_at_the_top": {"height_A": 1.87, "neighbours_A": {"Ru": [2.32, 2.34, 2.36, 2.4]}, "next_atom_beyond_those_A": 3.17, "Voronoi_volume_A3": 17.3, "Bader_charge_e": 1.93}, "top_over_its_two_ends_eV": {"r²SCAN": [2.06, 2.03]}, "top_over_the_lowest_form_eV": {"r²SCAN": 3.75}}, {"hop": 4, "between_forms": ["one that isn't listed", "one that isn't listed"], "atoms_that_move_A": [["Al", 3.14]], "Al_at_the_top": {"height_A": 1.28, "neighbours_A": {"Ru": [2.33, 2.34, 2.43, 2.45]}, "next_atom_beyond_those_A": 2.97, "Voronoi_volume_A3": 17.3, "Bader_charge_e": 1.91, "moment_muB": 0.0}, "top_over_the_lowest_form_eV": {"r²SCAN": 4.6}}, {"hop": 5, "between_forms": ["E", "G"], "atoms_that_move_A": [["Al", 3.11]], "Al_at_the_top": {"height_A": 1.32, "neighbours_A": {"Ru": [2.32, 2.33, 2.34, 2.37]}, "next_atom_beyond_those_A": 3.17, "Voronoi_volume_A3": 17.0, "Bader_charge_e": 1.94, "moment_muB": 0.0}, "top_over_its_two_ends_eV": {"r²SCAN": [2.58, 2.4]}, "top_over_the_lowest_form_eV": {"r²SCAN": 4.68}}], "lowest_route_along_[1-10]": {"hops_in_a_repeat": 10, "repeat_A": {"[1-10]": 4.22, "[11-1]": 0.0}, "highest_hop": 3, "migration_barrier_eV": {"r²SCAN": 3.75, "PBEsol": 3.55, "RPBE": 3.24}}, "lowest_route_along_[11-1]": {"hops_in_a_repeat": 10, "repeat_A": {"[1-10]": 0.0, "[11-1]": 5.17}, "highest_hop": 5, "migration_barrier_eV": {"r²SCAN": 4.68, "PBEsol": 4.49, "RPBE": 4.18}}}], "result": {"in the perfect crystal": {"migration_barrier_eV": {"r²SCAN": 3.42, "PBEsol": 3.2, "RPBE": 2.96}}, "along [1-10]": {"migration_barrier_eV": {"r²SCAN": 3.75, "PBEsol": 3.55, "RPBE": 3.24}}, "along [11-1]": {"migration_barrier_eV": {"r²SCAN": 4.68, "PBEsol": 4.49, "RPBE": 4.18}}, "segregation_energy_eV_negative_if_bound": {"r²SCAN": -1.49, "PBEsol": -1.46, "RPBE": -1.43}, "easiest_top_over_the_lowest_state_in_the_perfect_crystal_eV": {"r²SCAN": 2.26, "PBEsol": 2.09, "RPBE": 1.81}, "easiest_direction_less_the_perfect_crystal_eV": {"r²SCAN": 0.33, "PBEsol": 0.35, "RPBE": 0.27}, "agreement": "The methods agree on the sign. In r²SCAN, PBEsol and RPBE the migration barrier is higher along the boundary. They span 0.08 eV, or 23% of the largest.", "with_the_segregation_energy_counted": {"about": "That difference plus the segregation energy is the change in the activation energy of the flux that this defect carries, while it's dilute and in equilibrium with the perfect crystal. A strongly bound one soon fills its sites, and then gains less. Another defect may carry more.", "easiest_direction_less_the_perfect_crystal_eV": {"r²SCAN": -1.15, "PBEsol": -1.11, "RPBE": -1.15}, "agreement": "The methods agree on the sign. In r²SCAN, PBEsol and RPBE that flux has a lower activation energy along the boundary. They span 0.04 eV, or 3% of the largest."}, "log10_rates": {"about": "The common logarithm of (kT/h) exp(−E/kT), per second, with that migration barrier as E. The prefactor is assumed, and entropies and correlation are left out, so it may be off by a few powers of ten. It's for a defect that is already there.", "at_100_C": {"easiest direction": {"r²SCAN": -37.8, "PBEsol": -35.1, "RPBE": -30.9, "spread": 6.9}, "perfect crystal": {"r²SCAN": -33.3, "PBEsol": -30.3, "RPBE": -27.1, "spread": 6.2}}, "at_400_C": {"easiest direction": {"r²SCAN": -14.9, "PBEsol": -13.4, "RPBE": -11.1, "spread": 3.8}, "perfect crystal": {"r²SCAN": -12.5, "PBEsol": -10.8, "RPBE": -9.0, "spread": 3.5}}}}, "structures": {"of": "S in place of Al, with one Al vacancy, at the boundary, relaxed in r²SCAN", "cell_A": [[8.4373, 5.1668, 0.0], [-8.4373, 5.1668, 0.0], [0.0, 0.0, 27.0687]], "boundary_at_z_A": 13.53, "symbols": "Ru Ru Ru Ru Ru Ru Ru Ru Ru Ru Ru Ru Al Al Al Al Al Al Al Al Al Al Al Al Ru Ru Ru Ru Ru Ru Ru Ru Ru Ru Ru Ru Ru Ru Ru Ru Ru Ru Ru Ru Ru Ru Ru Ru Ru Ru Ru Ru Ru Ru Ru Ru Ru Ru Ru Ru Ru Ru Ru Ru Ru Ru Ru Ru Ru Ru Ru Ru Ru Ru Ru Ru Ru Ru Ru Ru Ru Ru Ru Ru Ru Ru Ru Ru Ru Ru Ru Ru Ru Ru Ru Ru Ru Ru Ru Ru Al Al Al Al Al Al Al Al Al Al Al Al Al Al Al Al Al Al Al Al Al Al Al Al Al Al Al Al Al Al Al Al Al Al Al Al Al Al Al Al Al Al Al Al Al Al Al Al Al Al Al Al Al Al Al Al Al Al Al Al Al Al Al Al Al Al Al Al Al Al Al Al Al Al S", "lowest_form_A": [[-3.16, 8.68, 0.0], [-1.06, 10.3, 1.26], [-1.06, 10.3, 25.81], [1.06, 3.52, 0.0], [3.16, 5.14, 1.26], [3.16, 5.14, 25.81], [1.06, 8.68, 0.0], [3.16, 10.3, 1.26], [3.16, 10.3, 25.81], [5.27, 8.68, 0.0], [7.38, 10.3, 1.26], [7.38, 10.3, 25.81], [-3.16, 6.12, 0.0], [-1.06, 7.74, 1.36], [-1.06, 7.74, 25.71], [1.06, 0.95, 0.0], [3.16, 2.57, 1.36], [3.16, 2.57, 25.71], [1.06, 6.12, 0.0], [3.16, 7.74, 1.36], [3.16, 7.74, 25.71], [5.27, 6.12, 0.0], [7.38, 7.74, 1.36], [7.38, 7.74, 25.71], [-3.16, 6.84, 2.46], [-1.05, 8.61, 3.74], [-3.16, 10.32, 4.93], [-1.05, 6.89, 6.16], [-3.16, 8.59, 7.36], [-1.06, 5.16, 8.61], [-3.14, 6.89, 9.8], [-1.04, 8.63, 11.09], [-3.13, 5.15, 12.26], [-1.05, 7.01, 13.53], [-3.19, 5.22, 14.81], [-1.06, 8.68, 15.99], [-3.16, 6.91, 17.27], [-1.06, 5.19, 18.47], [-3.17, 8.62, 19.71], [-1.06, 6.91, 20.91], [-3.17, 10.34, 22.14], [-1.06, 8.62, 23.33], [-3.17, 6.85, 24.61], [1.05, 1.68, 2.45], [3.17, 3.45, 3.74], [1.06, 5.15, 4.93], [3.17, 1.73, 6.16], [1.06, 3.41, 7.36], [3.16, -0.0, 8.59], [1.07, 1.74, 9.87], [3.1, 3.46, 11.11], [0.98, 0.12, 12.25], [3.03, 1.7, 13.48], [1.0, 0.04, 14.79], [3.17, 3.52, 16.0], [1.05, 1.74, 17.27], [3.16, 0.03, 18.47], [1.05, 3.45, 19.7], [3.16, 1.75, 20.9], [1.05, 5.17, 22.14], [3.16, 3.46, 23.33], [1.05, 1.68, 24.62], [1.06, 6.84, 2.46], [3.17, 8.61, 3.74], [1.06, 10.32, 4.93], [3.17, 6.89, 6.17], [1.07, 8.59, 7.37], [3.19, 5.16, 8.6], [1.05, 6.89, 9.81], [3.15, 8.65, 11.08], [1.05, 5.08, 12.25], [3.21, 6.84, 13.54], [1.04, 5.21, 14.79], [3.14, 8.7, 16.0], [1.03, 6.91, 17.28], [3.16, 5.19, 18.48], [1.05, 8.61, 19.71], [3.16, 6.92, 20.9], [1.05, 10.34, 22.14], [3.16, 8.63, 23.33], [1.05, 6.85, 24.61], [5.27, 6.84, 2.46], [7.38, 8.62, 3.74], [5.28, 10.32, 4.93], [7.39, 6.89, 6.17], [5.28, 8.59, 7.37], [7.4, 5.16, 8.59], [5.27, 6.88, 9.81], [7.51, 8.58, 11.17], [5.3, 5.16, 12.27], [-1.05, 9.5, 13.54], [5.34, 5.22, 14.79], [7.37, 8.67, 16.0], [5.27, 6.9, 17.27], [7.38, 5.18, 18.46], [5.26, 8.62, 19.7], [7.38, 6.91, 20.9], [5.27, 10.34, 22.14], [7.38, 8.63, 23.33], [5.27, 6.85, 24.61], [-3.16, 9.43, 2.52], [-1.05, 6.04, 3.74], [-3.16, 7.73, 4.92], [-1.05, 9.48, 6.16], [-3.16, 6.01, 7.36], [-1.04, 7.75, 8.58], [-3.14, 9.45, 9.78], [-1.04, 6.02, 11.04], [-3.19, 7.73, 12.18], [-3.2, 7.77, 14.88], [-1.07, 6.08, 16.04], [-3.16, 9.48, 17.28], [-1.06, 7.77, 18.49], [-3.17, 6.03, 19.7], [-1.06, 9.5, 20.9], [-3.17, 7.74, 22.15], [-1.06, 6.05, 23.33], [-3.17, 9.44, 24.55], [1.06, 4.26, 2.52], [3.16, 0.87, 3.74], [1.06, 2.56, 4.91], [3.17, 4.32, 6.17], [1.06, 0.84, 7.36], [3.17, 2.58, 8.61], [1.07, 4.35, 9.69], [3.26, 0.83, 10.97], [3.22, 4.3, 13.59], [1.06, 2.64, 14.93], [3.16, 0.94, 16.04], [1.06, 4.32, 17.28], [3.16, 2.62, 18.46], [1.05, 0.86, 19.7], [3.16, 4.34, 20.9], [1.05, 2.58, 22.15], [3.16, 0.88, 23.32], [1.05, 4.27, 24.55], [1.06, 9.43, 2.52], [3.16, 6.04, 3.74], [1.06, 7.73, 4.92], [3.17, 9.48, 6.16], [1.06, 6.0, 7.37], [3.16, 7.75, 8.62], [1.06, 9.47, 9.79], [3.15, 6.06, 11.02], [1.09, 7.73, 12.2], [3.14, 9.44, 13.52], [1.07, 7.77, 14.9], [3.14, 6.1, 16.07], [1.04, 9.48, 17.29], [3.16, 7.78, 18.45], [1.05, 6.03, 19.71], [3.16, 9.5, 20.9], [1.05, 7.74, 22.15], [3.16, 6.05, 23.32], [1.05, 9.44, 24.55], [5.27, 9.43, 2.52], [7.38, 6.04, 3.75], [5.28, 7.73, 4.92], [7.39, 9.48, 6.17], [5.29, 6.01, 7.37], [7.39, 7.75, 8.62], [5.29, 9.45, 9.8], [7.31, 6.0, 11.0], [5.26, 7.76, 12.14], [7.34, 9.52, 13.6], [5.22, 7.81, 14.94], [7.38, 6.11, 16.02], [5.26, 9.49, 17.28], [7.38, 7.77, 18.46], [5.27, 6.03, 19.7], [7.38, 9.5, 20.9], [5.27, 7.75, 22.15], [7.38, 6.05, 23.32], [5.27, 9.44, 24.55], [1.17, 2.57, 12.0]], "top_of_the_easiest_route_A": [[-3.16, 8.68, 0.0], [-1.06, 10.3, 1.26], [-1.06, 10.3, 25.81], [1.06, 3.52, 0.0], [3.16, 5.14, 1.26], [3.16, 5.14, 25.81], [1.06, 8.68, 0.0], [3.16, 10.3, 1.26], [3.16, 10.3, 25.81], [5.27, 8.68, 0.0], [7.38, 10.3, 1.26], [7.38, 10.3, 25.81], [-3.16, 6.12, 0.0], [-1.06, 7.74, 1.36], [-1.06, 7.74, 25.71], [1.06, 0.95, 0.0], [3.16, 2.57, 1.36], [3.16, 2.57, 25.71], [1.06, 6.12, 0.0], [3.16, 7.74, 1.36], [3.16, 7.74, 25.71], [5.27, 6.12, 0.0], [7.38, 7.74, 1.36], [7.38, 7.74, 25.71], [-3.16, 6.84, 2.45], [-1.05, 8.61, 3.74], [-3.15, 10.31, 4.93], [-1.04, 6.89, 6.17], [-3.15, 8.56, 7.35], [-1.04, 5.19, 8.72], [-3.11, 6.85, 9.84], [-1.23, 8.75, 11.12], [-3.18, 5.21, 12.22], [-1.34, 6.92, 13.6], [-3.24, 5.24, 14.85], [-1.08, 8.69, 16.01], [-3.2, 6.92, 17.3], [-1.08, 5.21, 18.47], [-3.18, 8.63, 19.7], [-1.07, 6.93, 20.9], [-3.18, 10.34, 22.14], [-1.06, 8.63, 23.33], [-3.17, 6.85, 24.61], [1.06, 1.67, 2.46], [3.17, 3.44, 3.74], [1.06, 5.13, 4.92], [3.18, 1.71, 6.18], [1.09, 3.39, 7.38], [3.18, -0.01, 8.59], [1.08, 1.68, 9.79], [3.37, 3.35, 11.21], [1.01, -0.17, 12.22], [3.18, 1.64, 13.55], [1.07, 0.1, 14.76], [3.12, 3.52, 16.03], [1.03, 1.76, 17.27], [3.14, 0.03, 18.47], [1.03, 3.47, 19.7], [3.15, 1.76, 20.91], [1.04, 5.18, 22.14], [3.16, 3.46, 23.33], [1.05, 1.68, 24.61], [1.06, 6.84, 2.45], [3.17, 8.6, 3.74], [1.06, 10.3, 4.93], [3.18, 6.88, 6.17], [1.07, 8.56, 7.36], [3.17, 5.15, 8.6], [1.15, 6.83, 9.66], [3.1, 8.54, 11.1], [1.18, 4.85, 12.33], [3.14, 6.81, 13.53], [1.03, 5.28, 14.77], [3.11, 8.67, 15.97], [1.02, 6.94, 17.24], [3.14, 5.21, 18.47], [1.04, 8.63, 19.69], [3.15, 6.93, 20.9], [1.04, 10.34, 22.14], [3.15, 8.63, 23.33], [1.05, 6.85, 24.61], [5.28, 6.84, 2.46], [7.39, 8.61, 3.75], [5.3, 10.3, 4.93], [7.4, 6.89, 6.18], [5.31, 8.59, 7.38], [7.4, 5.17, 8.62], [5.28, 6.87, 9.8], [7.42, 8.75, 11.1], [5.28, 5.17, 12.24], [7.35, 6.88, 13.55], [5.26, 5.28, 14.78], [7.36, 8.69, 15.99], [5.26, 6.92, 17.27], [7.36, 5.21, 18.47], [5.25, 8.63, 19.7], [7.37, 6.93, 20.9], [5.26, 10.34, 22.14], [7.37, 8.63, 23.33], [5.27, 6.85, 24.61], [-3.16, 9.43, 2.52], [-1.05, 6.03, 3.75], [-3.16, 7.72, 4.91], [-1.04, 9.48, 6.18], [-3.14, 5.98, 7.35], [-1.04, 7.76, 8.63], [-3.18, 9.49, 9.67], [-1.06, 9.5, 13.63], [-3.24, 7.86, 14.96], [-1.09, 6.1, 16.05], [-3.19, 9.51, 17.28], [-1.07, 7.8, 18.46], [-3.19, 6.04, 19.71], [-1.07, 9.51, 20.9], [-3.18, 7.75, 22.15], [-1.07, 6.05, 23.32], [-3.17, 9.44, 24.55], [1.06, 4.25, 2.51], [3.17, 0.86, 3.75], [1.07, 2.55, 4.92], [3.18, 4.3, 6.17], [1.07, 0.81, 7.36], [3.22, 2.56, 8.64], [1.13, 4.23, 9.78], [3.1, 0.75, 11.0], [1.07, 2.35, 12.18], [3.23, 4.24, 13.64], [1.03, 2.67, 14.87], [3.12, 0.93, 16.08], [1.02, 4.35, 17.27], [3.13, 2.63, 18.47], [1.04, 0.88, 19.7], [3.14, 4.34, 20.9], [1.04, 2.59, 22.15], [3.15, 0.88, 23.33], [1.05, 4.28, 24.55], [1.06, 9.42, 2.52], [3.17, 6.03, 3.74], [1.07, 7.71, 4.92], [3.18, 9.46, 6.16], [1.05, 5.95, 7.3], [3.23, 7.76, 8.58], [1.04, 9.4, 9.76], [3.16, 5.98, 11.04], [-0.0, 6.75, 11.66], [3.19, 9.39, 13.51], [0.97, 7.83, 14.75], [3.14, 6.1, 16.07], [1.03, 9.51, 17.25], [3.14, 7.79, 18.45], [1.03, 6.05, 19.69], [3.15, 9.51, 20.9], [1.04, 7.76, 22.14], [3.15, 6.05, 23.32], [1.05, 9.44, 24.55], [5.28, 9.42, 2.52], [7.39, 6.03, 3.75], [5.28, 7.72, 4.93], [7.41, 9.48, 6.22], [5.29, 6.0, 7.36], [7.4, 7.76, 8.63], [5.23, 9.42, 9.82], [7.39, 6.15, 11.03], [5.28, 7.72, 12.17], [7.29, 9.47, 13.58], [5.24, 7.82, 14.89], [7.38, 6.1, 16.05], [5.24, 9.49, 17.28], [7.36, 7.8, 18.46], [5.25, 6.04, 19.71], [7.36, 9.51, 20.9], [5.26, 7.75, 22.15], [7.37, 6.05, 23.32], [5.27, 9.44, 24.55], [-3.06, 7.5, 12.01]]}, "notes_on_the_results": {"doubts": ["For S in place of Al, with one Al vacancy, at the boundary: its lowest form has an atom on another element's site, and might come apart. Such forms weren't sought systematically, so other cells may have one that was missed. In r²SCAN, at the relaxations' settings, it lies 1.38 eV under the lowest relaxed form with none, from which its barriers would be that much lower. The relaxed hops of its routes don't pass that form, so its barriers assume equilibrium between the forms, and leaving it may take more.", "For S in place of Al, with one Al vacancy, in the perfect crystal: its lowest form has an atom on another element's site, and might come apart. Such forms weren't sought systematically, so other cells may have one that was missed. In r²SCAN, at the relaxations' settings, it lies 0.54 eV under the lowest relaxed form with none, from which its barriers would be that much lower. Its routes don't pass that form, so its barriers assume equilibrium between the forms, and leaving it may take more.", "For S in place of Al, with one Al vacancy, in the perfect crystal: the final single point at its lowest form is magnetic, which lowers it by 0.06 eV in r²SCAN, and it wasn't relaxed in that state.", "In the perfect crystal a lone Al vacancy's lowest form has antisites in r²SCAN. Those weren't sought systematically beside the guest, so the pair may be only metastable, and its values don't compare with that vacancy's."]}, "run_times": ["search for forms and paths on the learned potential PET-MAD, 2 runs (175 atoms): 21 to 2,343 s each on 16 vCPUs (AMD EPYC, AMD EPYC 9755).", "force constants on the learned potential PET-MAD, from which DFT's optimiser starts, 7 runs (175 atoms): 56 to 210 s each on 8 vCPUs (AMD EPYC, AMD EPYC 9755, Intel Xeon).", "r²SCAN relaxations of forms, paths and saddles in the DFT code, 8 runs (175 atoms): 15 to 113 s each on one H100.", "search for forms and paths on the learned potential PET-MAD, 10 runs (127 to 175 atoms): 2 to 555 s each on 8 vCPUs (AMD EPYC, AMD EPYC 9755, Intel Xeon).", "r²SCAN single point, with a search for lower electronic states, in the DFT code, 17 runs (127 to 175 atoms): 37 to 147 s each on one H100.", "PBEsol stresses of the perfect crystal, for its lattice, in the DFT code (2 atoms): 5 s on 16 vCPUs (AMD EPYC).", "PBEsol single point, with a search for lower electronic states, in the DFT code, 6 runs (127 to 176 atoms): 18 to 31 s each on one H100.", "RPBE stresses of the perfect crystal, for its lattice, in the DFT code (2 atoms): 5 s on 16 vCPUs (AMD EPYC).", "RPBE single point, with a search for lower electronic states, in the DFT code, 5 runs (127 to 175 atoms): 21 to 25 s each on one H100.", "r²SCAN single point, with a search for lower electronic states, in the DFT code, 2 runs (128 to 176 atoms): 28 to 91 s each on one H200.", "RPBE single point, with a search for lower electronic states, in the DFT code, 2 runs (128 to 176 atoms): 17 to 20 s each on one H200.", "r²SCAN relaxations of forms, paths and saddles in the DFT code, 5 runs (127 atoms): 215 to 469 s each on 8 vCPUs (AMD EPYC 9755).", "PBEsol single point, with a search for lower electronic states, in the DFT code (128 atoms): 17 s on one H200."]}